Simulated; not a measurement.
{"subject": "Diffusion of N along the coincidence interface of Ir(111) with N-terminated wurtzite AlN(000-1)", "series": ["Solutes and the host's own atoms diffusing along the coincidence interface of Ir(111) with N-terminated wurtzite AlN(000-1), in which the moving element changes", "Diffusion of N along interfaces of Ir (fcc), in which the liner or cap changes"], "method": "Plane-wave PAW r²SCAN, at a cutoff of 570 eV, with no spin–orbit coupling, zero-point energy, tunnelling or entropy. The periodic cell has 141 sites and one defect, 9.4 Å from its images. Its size is fixed, as are the atoms at its second interface, 13.2 Å away through the Ir and 10.3 Å on the other side. The perfect crystal's cell has 108 sites, and meshes that are about as dense. A learned potential proposed the defect's forms and the hops between them, some of several atoms at once, from 4.5 Å into the Ir, where heights are negative, to 1.0 Å beyond the interface. The guest wasn't tried on the sites of the AlN or inside that, where it may lie lower. An optimiser of ours then relaxed on r²SCAN's forces the forms that might be lowest, and the forms and saddles of the lowest routes, aiming at 0.03 eV/Å, on 6 k-points and with a Gaussian smearing of 0.25 eV. Those runs had no spin. Hops in which atoms pass from site to site in a ring round the cell were left out. Each relaxed hop was traced from end to end, in steps that move no atom by more than about 1 Å, so a short one may have no points but its ends and its top. No frequencies were calculated. Each energy is a single point on 31 k-points, with a search for lower electronic states, extrapolated from a smearing of 0.15 eV. There the program solves a few k-points and interpolates to the rest, and the search's trials take a coarser mesh. The other methods are such single points on r²SCAN's deciding structures, on 31 k-points, scaled to their own volume of Ir: PBEsol (480 eV, lengths × 0.9959) and RPBE (480 eV, lengths × 1.011). Lengths, charges and moments are r²SCAN's. A route is a chain of hops that carries N on without end, at least partly along the named direction, and its migration barrier is its highest point over that defect's lowest form. Each activation energy counts from the lowest state in its own cell, so where the interface binds the mover it can have a higher one than the crystal and still carry more. An activation energy adds the cost of forming that defect from the lowest state of N in the same cell, with the host's atoms taken from or given to the perfect crystal. N was made to travel only as an interstitial.", "known_errors": "In random cases without a gap, a second search, twice as hard and on another potential, changed the easiest direction's value by 0.03 eV on average (2% of the mean value), and by over 0.1 eV in 4 of 32, and the other direction's by 0.02 eV on average (1% of the mean value), and by over 0.1 eV in 3 of 32. In tests, mostly of metals' grain boundaries, a new search in a cell of about twice the area changed the easiest direction's value by 0.15 eV on average (8% of the mean value), and by over 0.1 eV in 7 of 12, and the other direction's by 0.13 eV on average (6% of the mean value), and by over 0.1 eV in 3 of 11. One ordered boundary or interface at 0 K isn't a real one, which is more disordered and has many routes.", "lab_check": "This sort missed its lab check, of activation energies along wires' interfaces. Differences between liners or caps were off by 0.39 eV, or 128% of their measured size. Real liners and caps are often amorphous, and ours are crystals.", "clean_interface": {"method": "r²SCAN", "surface_cells_of_wire_and_partner": [4, 3], "angle_between_their_shortest_lattice_vectors_deg": 30.0, "wire_strain_percent": 0, "partner_principal_strains_percent": [1.0, 1.0], "wire_thickness_A": 13.2, "partner_thickness_A": 10.2, "wire_atoms_in_a_full_layer": 12, "wire_atoms_added_at_the_interface": -3, "wires_outer_layers": [{"atoms": 9, "spacing_from_the_partners_first_layer_A": 2.0}], "pairs_across_the_interface": {"Ir-Al": {"shortest_A": 3.0, "within_3.14_A": {"pairs_per_nm2": 23.4, "mean_A": 3.01}}, "Ir-N": {"shortest_A": 2.09, "within_2.54_A": {"pairs_per_nm2": 11.7, "mean_A": 2.09}}}, "work_of_parting_one_layer_within_the_wire_J_m2": 5.05, "found_by": "learned potentials' searches over translations and the number of the wire's atoms, with the lowest forms relaxed in r²SCAN. The orientation and termination were chosen, and the interface was kept sharp."}, "in_the_perfect_crystal": [{"defect": "N on a site", "searched": {"PET-MAD": {"starts": 5, "forms": 1}, "r²SCAN": {"forms": 1}}, "forms": [{"form": "A", "N": {"neighbours_A": {"Ir": [1.96, 1.96, 1.96]}, "next_atom_beyond_those_A": 2.94, "Voronoi_volume_A3": 13.2, "from_the_nearest_Ir_site_A": 1.08, "Bader_charge_e": -0.76}, "over_the_lowest_form_eV": {"r²SCAN": 0.0}}], "lowest_form_over_the_lowest_state_of_N_here_eV": {"r²SCAN": 0.93, "PBEsol": 0.96, "RPBE": 0.81}}, {"defect": "N as an interstitial", "searched": {"PET-MAD": {"starts": 23, "forms": 2, "paths": 8}, "r²SCAN": {"forms": 2, "paths": 1}}, "forms": [{"form": "A", "N": {"neighbours_A": {"Ir": [1.9, 1.9, 1.9, 1.9]}, "next_atom_beyond_those_A": 3.2, "Voronoi_volume_A3": 10.3, "Bader_charge_e": -0.93}, "over_the_lowest_form_eV": {"r²SCAN": 0.0}}, {"form": "B", "N": {"neighbours_A": {"Ir": [2.04, 2.04, 2.04, 2.04, 2.04, 2.04]}, "next_atom_beyond_those_A": 3.37, "Voronoi_volume_A3": 8.5, "Bader_charge_e": -1.0}, "over_the_lowest_form_eV": {"r²SCAN": 1.35}}], "lowest_form_over_the_lowest_state_of_N_here_eV": {"r²SCAN": 0.0, "PBEsol": 0.0, "RPBE": 0.0}, "main_hops": [{"hop": 1, "between_forms": ["A", "B"], "atoms_that_move_A": [["N", 1.67]], "N_at_the_top": {"neighbours_A": {"Ir": [1.84, 1.84, 1.89]}, "next_atom_beyond_those_A": 2.37, "Voronoi_volume_A3": 9.4, "Bader_charge_e": -0.89}, "top_over_its_two_ends_eV": {"r²SCAN": [2.26, 0.91]}, "top_over_the_lowest_form_eV": {"r²SCAN": 2.26}}], "lowest_route_in_any_direction": {"hops_in_a_repeat": 2, "repeat_A": 2.72, "highest_hop": 1, "migration_barrier_eV": {"r²SCAN": 2.26, "PBEsol": 2.1, "RPBE": 2.01}}}], "at_the_interface": [{"defect": "N on a site", "searched": {"PET-MAD": {"starts": 17, "forms": 9}, "r²SCAN": {"forms": 4}}, "forms": [{"form": "A", "N": {"height_A": -2.23, "neighbours_A": {"Ir": [1.86, 1.93, 1.96]}, "next_atom_beyond_those_A": 2.97, "Voronoi_volume_A3": 14.5, "from_the_nearest_Ir_site_A": 1.46, "Bader_charge_e": -0.76}, "over_the_lowest_form_eV": {"r²SCAN": 0.0}}], "lowest_form_over_the_lowest_state_of_N_here_eV": {"r²SCAN": 1.42, "PBEsol": 1.53, "RPBE": 1.27}}, {"defect": "N as an interstitial", "searched": {"PET-MAD": {"starts": 75, "forms": 22, "paths": 284}, "r²SCAN": {"forms": 5, "paths": 9, "further_tops_looked_at": 18}}, "forms": [{"form": "A", "N": {"height_A": -1.24, "neighbours_A": {"Ir": [1.89, 2.0, 2.01, 2.17]}, "next_atom_beyond_those_A": 2.77, "Voronoi_volume_A3": 12.1, "Bader_charge_e": -0.81}, "over_the_lowest_form_eV": {"r²SCAN": 0.0}}, {"form": "B", "N": {"height_A": -0.84, "neighbours_A": {"Ir": [1.84, 1.85, 1.92]}, "next_atom_beyond_those_A": 2.43, "Voronoi_volume_A3": 11.0, "Bader_charge_e": -0.9}, "over_the_lowest_form_eV": {"r²SCAN": 0.7}}], "lowest_form_over_the_lowest_state_of_N_here_eV": {"r²SCAN": 0.0, "PBEsol": 0.0, "RPBE": 0.0}, "main_hops": [{"hop": 1, "between_forms": ["A", "B"], "atoms_that_move_A": [["N", 1.82]], "N_at_the_top": {"height_A": -1.08, "neighbours_A": {"Ir": [1.86, 1.86, 2.01]}, "next_atom_beyond_those_A": 2.4, "Voronoi_volume_A3": 11.4, "Bader_charge_e": -0.88}, "top_over_its_two_ends_eV": {"r²SCAN": [0.76, 0.07]}, "top_over_the_lowest_form_eV": {"r²SCAN": 0.76}}, {"hop": 2, "between_forms": ["A", "B"], "atoms_that_move_A": [["N", 2.3]], "N_at_the_top": {"height_A": -0.71, "neighbours_A": {"Ir": [1.83, 1.85, 1.87]}, "next_atom_beyond_those_A": 2.26, "Voronoi_volume_A3": 10.1, "Bader_charge_e": -0.95}, "top_over_its_two_ends_eV": {"r²SCAN": [0.81, 0.11]}, "top_over_the_lowest_form_eV": {"r²SCAN": 0.81}}, {"hop": 3, "between_forms": ["A", "A"], "atoms_that_move_A": [["N", 2.24]], "N_at_the_top": {"height_A": -1.49, "neighbours_A": {"Ir": [1.98, 2.02, 2.19, 2.37]}, "next_atom_beyond_those_A": 2.61, "Voronoi_volume_A3": 12.7, "Bader_charge_e": -0.75}, "top_over_its_two_ends_eV": {"r²SCAN": [0.95, 0.95]}, "top_over_the_lowest_form_eV": {"r²SCAN": 0.95}}], "lowest_route_along_[-101]": {"hops_in_a_repeat": 3, "repeat_A": {"[-101]": 2.72, "[1-21]": 4.71}, "highest_hop": 3, "migration_barrier_eV": {"r²SCAN": 0.95, "PBEsol": 0.79, "RPBE": 0.84}}, "lowest_route_along_[1-21]": {"hops_in_a_repeat": 3, "repeat_A": {"[-101]": 2.72, "[1-21]": 4.71}, "highest_hop": 3, "migration_barrier_eV": {"r²SCAN": 0.95, "PBEsol": 0.79, "RPBE": 0.84}}}], "result": {"in the perfect crystal": {"carried_in_r²SCAN_by": "N as an interstitial", "activation_energy_eV": {"r²SCAN": 2.26, "PBEsol": 2.1, "RPBE": 2.01}}, "along [-101]": {"carried_in_r²SCAN_by": "N as an interstitial", "activation_energy_eV": {"r²SCAN": 0.95, "PBEsol": 0.79, "RPBE": 0.84}}, "along [1-21]": {"carried_in_r²SCAN_by": "N as an interstitial", "activation_energy_eV": {"r²SCAN": 0.95, "PBEsol": 0.79, "RPBE": 0.84}}, "segregation_energy_eV_negative_if_bound": {"r²SCAN": -1.74, "PBEsol": -1.9, "RPBE": -1.62}, "easiest_top_over_the_lowest_state_in_the_perfect_crystal_eV": {"r²SCAN": -0.79, "PBEsol": -1.1, "RPBE": -0.78}, "easiest_direction_less_the_perfect_crystal_eV": {"r²SCAN": -1.31, "PBEsol": -1.31, "RPBE": -1.17}, "agreement": "The methods agree on the sign. In r²SCAN, PBEsol and RPBE the activation energy is lower along the interface. They span 0.14 eV, or 11% of the largest.", "with_the_segregation_energy_counted": {"about": "That difference plus the segregation energy is the change in the activation energy of the flux of N, while it's dilute and in equilibrium with the perfect crystal. A strongly bound one soon fills its sites, and then gains less.", "easiest_direction_less_the_perfect_crystal_eV": {"r²SCAN": -3.05, "PBEsol": -3.21, "RPBE": -2.79}, "agreement": "The methods agree on the sign. In r²SCAN, PBEsol and RPBE that flux has a lower activation energy along the interface. They span 0.42 eV, or 13% of the largest."}, "log10_rates": {"about": "The common logarithm of (kT/h) exp(−E/kT), per second, with that activation energy as E. The prefactor is assumed, and entropies and correlation are left out, so it may be off by a few powers of ten.", "at_100_C": {"easiest direction": {"r²SCAN": 0.1, "PBEsol": 2.2, "RPBE": 1.5, "spread": 2.1}, "perfect crystal": {"r²SCAN": -17.6, "PBEsol": -15.5, "RPBE": -14.3, "spread": 3.3}}, "at_400_C": {"easiest direction": {"r²SCAN": 6.0, "PBEsol": 7.2, "RPBE": 6.9, "spread": 1.2}, "perfect crystal": {"r²SCAN": -3.8, "PBEsol": -2.6, "RPBE": -1.9, "spread": 1.9}}}}, "structures": {"of": "N as an interstitial, at the interface, relaxed in r²SCAN", "cell_A": [[8.1561, 4.7089, 0.0], [-8.1561, 4.7089, 0.0], [0.0, 0.0, 23.4527]], "interface_at_z_A": 11.73, "symbols": "Ir Ir Ir Ir N N N Al Al Al Ir Ir Ir Ir N N N Al Al Al Ir Ir Ir Ir N N N Al Al Al Ir Ir Ir Ir Ir Ir Ir Ir Ir Ir Ir Ir Ir Ir Ir Ir N N N Al Al Al N N N Al Al Al N N N Al Al Al Ir Ir Ir Ir Ir Ir Ir Ir Ir Ir Ir Ir Ir Ir Ir Ir Ir Ir Ir N N N Al Al Al N N N Al Al Al N N N Al Al Al Ir Ir Ir Ir Ir Ir Ir Ir Ir Ir Ir Ir Ir Ir Ir Ir Ir Ir Ir N N N Al Al Al N N N Al Al Al N N N Al Al Al Ir Ir Ir N", "lowest_form_A": [[0.44, 2.36, 23.18], [-0.91, 4.7, 23.17], [1.83, 4.71, 23.18], [3.16, 2.33, 23.18], [-0.91, 4.7, 20.17], [4.53, 1.56, 20.08], [1.81, 3.13, 20.09], [0.01, 3.1, 20.73], [2.68, 4.7, 20.73], [2.74, 1.59, 20.73], [-2.28, 7.07, 23.18], [-3.63, 9.41, 23.17], [-0.89, 9.42, 23.18], [0.45, 7.04, 23.18], [-3.63, 9.41, 20.17], [1.81, 6.27, 20.08], [-0.91, 7.84, 20.09], [-2.7, 7.81, 20.73], [-0.04, 9.41, 20.73], [0.02, 6.3, 20.73], [3.16, 7.07, 23.18], [1.81, 9.41, 23.17], [4.55, 9.42, 23.18], [5.88, 7.04, 23.18], [1.81, 9.41, 20.17], [7.25, 6.27, 20.08], [4.53, 7.84, 20.09], [2.73, 7.81, 20.73], [5.4, 9.41, 20.73], [5.45, 6.3, 20.73], [1.82, 1.55, 1.92], [0.44, 3.91, 1.93], [-2.27, 3.93, 1.93], [4.53, 1.56, 1.94], [3.18, 0.76, 4.15], [1.82, 3.13, 4.12], [-0.91, 3.14, 4.14], [0.46, 0.79, 4.14], [1.82, 4.7, 6.36], [3.18, 2.34, 6.36], [0.46, 2.34, 6.35], [-0.89, 4.7, 6.35], [3.2, 3.88, 8.57], [4.57, 1.6, 8.59], [1.76, 1.6, 8.58], [0.5, 3.94, 8.6], [-0.06, 3.14, 12.74], [-0.0, 0.04, 12.73], [2.71, 1.58, 12.79], [-0.93, 4.71, 13.28], [4.53, 1.58, 13.32], [1.78, 3.17, 13.21], [-0.92, 4.71, 15.18], [4.52, 1.57, 15.2], [1.79, 3.15, 15.14], [-0.01, 3.15, 15.75], [2.71, 4.7, 15.75], [2.7, 1.58, 15.74], [-0.01, 3.15, 17.64], [2.72, 4.7, 17.64], [2.7, 1.57, 17.64], [-0.92, 4.71, 18.23], [4.52, 1.57, 18.19], [1.8, 3.14, 18.21], [-0.64, 3.12, 10.73], [0.3, 0.58, 10.73], [3.02, 1.18, 10.79], [-0.89, 6.27, 1.93], [-2.28, 8.62, 1.93], [-4.99, 8.64, 1.93], [1.81, 6.27, 1.94], [0.46, 5.47, 4.15], [-0.9, 7.84, 4.13], [-3.64, 7.85, 4.14], [-2.25, 5.49, 4.15], [-0.88, 9.4, 6.36], [0.46, 7.06, 6.37], [-2.26, 7.05, 6.35], [-3.62, 9.4, 6.35], [0.48, 8.59, 8.61], [1.81, 6.23, 8.62], [-0.92, 6.28, 8.56], [-2.21, 8.64, 8.59], [-2.77, 7.85, 12.74], [-2.73, 4.74, 12.78], [-0.02, 6.25, 12.73], [-3.64, 9.43, 13.28], [1.78, 6.28, 13.31], [-0.92, 7.86, 13.18], [-3.64, 9.42, 15.17], [1.79, 6.28, 15.2], [-0.92, 7.85, 15.12], [-2.72, 7.86, 15.74], [-0.01, 9.41, 15.74], [-0.03, 6.28, 15.74], [-2.72, 7.86, 17.64], [-0.0, 9.41, 17.64], [-0.02, 6.28, 17.64], [-3.63, 9.42, 18.23], [1.8, 6.28, 18.19], [-0.92, 7.85, 18.21], [-3.36, 7.88, 10.74], [-2.45, 5.14, 10.74], [0.27, 5.73, 10.73], [4.54, 6.26, 1.93], [3.16, 8.62, 1.93], [0.45, 8.64, 1.93], [7.25, 6.27, 1.94], [5.9, 5.47, 4.15], [4.54, 7.84, 4.12], [1.8, 7.84, 4.16], [3.18, 5.49, 4.15], [4.54, 9.41, 6.35], [5.9, 7.05, 6.34], [3.18, 7.06, 6.37], [1.82, 9.4, 6.36], [5.97, 8.57, 8.53], [7.26, 6.26, 8.6], [4.53, 6.26, 8.56], [3.28, 8.63, 8.56], [2.65, 7.84, 12.79], [2.71, 4.75, 12.74], [5.44, 6.26, 12.72], [1.78, 9.43, 13.29], [7.23, 6.28, 13.3], [4.5, 7.84, 13.2], [1.8, 9.42, 15.18], [7.23, 6.28, 15.19], [4.51, 7.85, 15.13], [2.71, 7.85, 15.74], [5.43, 9.41, 15.74], [5.41, 6.28, 15.74], [2.71, 7.86, 17.64], [5.44, 9.41, 17.64], [5.42, 6.27, 17.64], [1.8, 9.42, 18.23], [7.24, 6.28, 18.2], [4.52, 7.85, 18.21], [2.12, 7.77, 10.74], [3.04, 5.23, 10.73], [5.75, 5.72, 10.72], [3.77, -0.52, 10.49]], "top_of_the_easiest_route_A": [[0.44, 2.36, 23.18], [-0.91, 4.7, 23.17], [1.83, 4.71, 23.18], [3.16, 2.33, 23.18], [-0.91, 4.7, 20.17], [4.53, 1.56, 20.08], [1.81, 3.13, 20.09], [0.01, 3.1, 20.73], [2.68, 4.7, 20.73], [2.74, 1.59, 20.73], [-2.28, 7.07, 23.18], [-3.63, 9.41, 23.17], [-0.89, 9.42, 23.18], [0.45, 7.04, 23.18], [-3.63, 9.41, 20.17], [1.81, 6.27, 20.08], [-0.91, 7.84, 20.09], [-2.7, 7.81, 20.73], [-0.04, 9.41, 20.73], [0.02, 6.3, 20.73], [3.16, 7.07, 23.18], [1.81, 9.41, 23.17], [4.55, 9.42, 23.18], [5.88, 7.04, 23.18], [1.81, 9.41, 20.17], [7.25, 6.27, 20.08], [4.53, 7.84, 20.09], [2.73, 7.81, 20.73], [5.4, 9.41, 20.73], [5.45, 6.3, 20.73], [1.82, 1.56, 1.93], [0.44, 3.91, 1.93], [-2.27, 3.93, 1.93], [4.53, 1.57, 1.94], [3.17, 0.77, 4.16], [1.81, 3.13, 4.12], [-0.92, 3.14, 4.16], [0.46, 0.79, 4.14], [1.81, 4.71, 6.36], [3.17, 2.36, 6.36], [0.46, 2.35, 6.36], [-0.91, 4.71, 6.36], [3.18, 3.88, 8.58], [4.54, 1.59, 8.62], [1.78, 1.58, 8.59], [0.48, 3.94, 8.59], [-0.03, 3.12, 12.73], [0.03, 0.01, 12.73], [2.74, 1.54, 12.74], [-0.91, 4.7, 13.28], [4.53, 1.56, 13.3], [1.81, 3.13, 13.18], [-0.91, 4.7, 15.17], [4.53, 1.56, 15.19], [1.81, 3.13, 15.12], [0.01, 3.14, 15.74], [2.72, 4.69, 15.74], [2.71, 1.56, 15.74], [0.0, 3.14, 17.64], [2.72, 4.7, 17.64], [2.71, 1.56, 17.64], [-0.91, 4.7, 18.23], [4.53, 1.56, 18.19], [1.81, 3.13, 18.21], [-0.63, 3.15, 10.73], [0.32, 0.54, 10.73], [3.04, 1.06, 10.74], [-0.9, 6.27, 1.93], [-2.28, 8.62, 1.93], [-4.99, 8.64, 1.93], [1.81, 6.27, 1.94], [0.45, 5.47, 4.15], [-0.91, 7.84, 4.13], [-3.64, 7.84, 4.14], [-2.26, 5.5, 4.16], [-0.91, 9.42, 6.37], [0.45, 7.07, 6.36], [-2.26, 7.07, 6.36], [-3.62, 9.41, 6.36], [0.44, 8.61, 8.58], [1.76, 6.25, 8.59], [-0.94, 6.31, 8.59], [-2.24, 8.67, 8.6], [-2.75, 7.83, 12.73], [-2.71, 4.73, 12.72], [0.02, 6.24, 12.74], [-3.62, 9.41, 13.28], [1.81, 6.26, 13.31], [-0.9, 7.84, 13.18], [-3.63, 9.41, 15.17], [1.81, 6.26, 15.2], [-0.91, 7.84, 15.12], [-2.71, 7.84, 15.74], [0.0, 9.4, 15.74], [-0.01, 6.27, 15.74], [-2.72, 7.85, 17.63], [0.01, 9.4, 17.64], [-0.01, 6.27, 17.64], [-3.62, 9.41, 18.23], [1.81, 6.27, 18.19], [-0.91, 7.84, 18.21], [-3.36, 7.85, 10.73], [-2.39, 5.26, 10.73], [0.3, 5.72, 10.74], [4.54, 6.27, 1.93], [3.16, 8.62, 1.93], [0.45, 8.64, 1.93], [7.25, 6.27, 1.94], [5.89, 5.48, 4.16], [4.53, 7.84, 4.13], [1.8, 7.85, 4.16], [3.18, 5.5, 4.16], [4.52, 9.42, 6.36], [5.89, 7.06, 6.37], [3.17, 7.06, 6.36], [1.8, 9.42, 6.36], [5.95, 8.64, 8.56], [7.28, 6.29, 8.62], [4.47, 6.32, 8.63], [3.23, 8.69, 8.6], [2.67, 7.83, 12.77], [2.73, 4.73, 12.73], [5.48, 6.23, 12.75], [1.82, 9.41, 13.29], [7.26, 6.26, 13.3], [4.53, 7.83, 13.16], [1.81, 9.41, 15.18], [7.26, 6.27, 15.19], [4.53, 7.84, 15.11], [2.73, 7.84, 15.73], [5.44, 9.4, 15.73], [5.43, 6.27, 15.73], [2.72, 7.85, 17.63], [5.44, 9.4, 17.63], [5.43, 6.27, 17.63], [1.81, 9.41, 18.23], [7.25, 6.27, 18.19], [4.53, 7.84, 18.21], [2.05, 7.82, 10.73], [3.06, 5.27, 10.73], [5.82, 5.7, 10.74], [3.93, -1.99, 10.23]]}, "run_times": ["search for forms and paths on the learned potential PET-MAD, 20 runs (108 to 142 atoms): 2 to 998 s each on 8 vCPUs (AMD EPYC, Intel Xeon).", "search for forms and paths on the learned potential PET-MAD (142 atoms): 1,333 s on 16 vCPUs (Intel Xeon).", "force constants on the learned potential PET-MAD, from which DFT's optimiser starts, 11 runs (141 to 142 atoms): 36 to 148 s each on 8 vCPUs (AMD EPYC, Intel Xeon).", "r²SCAN relaxations of forms, paths and saddles in the DFT code, 16 runs (141 to 142 atoms): 21 to 107 s each on one H100.", "r²SCAN single point, with a search for lower electronic states, in the DFT code, 10 runs (108 to 142 atoms): 39 to 55 s each on one H100.", "PBEsol stresses of the perfect crystal, for its lattice, in the DFT code (1 atoms): 5 s on 16 vCPUs (AMD EPYC).", "PBEsol single point, with a search for lower electronic states, in the DFT code, 6 runs (108 to 142 atoms): 22 to 34 s each on one H100.", "RPBE stresses of the perfect crystal, for its lattice, in the DFT code (1 atoms): 5 s on 16 vCPUs (AMD EPYC).", "RPBE single point, with a search for lower electronic states, in the DFT code, 6 runs (108 to 142 atoms): 23 to 31 s each on one H100.", "r²SCAN single point, with a search for lower electronic states, in the DFT code, 2 runs (108 to 141 atoms): 47 to 49 s each on one H200.", "PBEsol single point, with a search for lower electronic states, in the DFT code, 2 runs (108 to 141 atoms): 20 to 21 s each on one H200.", "RPBE single point, with a search for lower electronic states, in the DFT code, 2 runs (108 to 141 atoms): 23 to 27 s each on one H200.", "r²SCAN relaxations of forms, paths and saddles in the DFT code, 4 runs (108 to 109 atoms): 293 to 2,140 s each on 8 vCPUs (AMD EPYC, Intel Xeon)."]}